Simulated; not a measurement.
{"material": "P-3m1 SnS₂(0001) on R-3m Ge₄As₂Te₇(0001)", "family": "junctions of semiconductors and insulators", "design": {"substrate": "Ge4As2Te7", "film": "SnS2", "fit": 1}, "method": "One abrupt interface between two stoichiometric slabs in vacuum, at 0 K, with the film strained to the substrate. Indices are on the axes of each space group's standard setting. Each crystal was relaxed beforehand in r²SCAN+rVV10 in VASP. The learned potential PET-MAD ranked its faces and endings, and with D3 chose the arrangement, and but for magnetic metals and some other magnets set the film's thinning and inner displacements and each slab's far face, which DFT holds as they are. r²SCAN+rVV10 in our DFT code (PAW, 480 eV, dipole correction) relaxed up to 6 Å on each side of the interface, and the same atoms of each slab alone, for up to three pairs of endings. The values are those of the pair with the highest work of separation less the cost of its two cuts, which is the potential's less what the bare slabs gain in DFT. Band edges are those of the unstrained bulk crystals in HSE06, plus any spin–orbit shift, lined up by the atoms' potentials in each slab's middle, and followed to the interface along any field there. The spin–orbit shifts of Ge₄As₂Te₇ are HSE06's own, on that build. They're how far the whole zone's edges move, against the mean potential, when the coupling is turned on. The spin–orbit shifts of SnS₂ are from r²SCAN in VASP.", "check_against_measurements": {"summary": "The valence offsets were compared with published measurements on 103 pairs, whatever face was measured, and the conduction offsets on 40, many of them derived from measured gaps. They were 0.91 and 0.93 eV off (root mean square). Half of the valence offsets were within 0.38 eV, but 19 missed by over 1 eV, and the worst by 3.9 eV. Sorted afterwards, those with a face that is said to be made neutral by a partly filled plane, or with a warning of a field, did no better than predicting no change, and those with a gap of over 6 eV were about 1.2 eV off. The work and the dipole are unchecked. About a fifth of the library was added after this comparison: most of its magnets, ordered alloys and semimetals, every crystal of over 24 atoms, and those with Pr, Nd or a noble gas.", "properties": {"valence offset": {"bar": "missed, with a mean error in a change of 0.92 eV, against a bar of 0.35 and 1.76 for predicting no change", "least_change_taken_as_resolved": "0.95 eV"}, "conduction offset": {"bar": "missed, with a mean error in a change of 0.70 eV, against a bar of 0.35 and 1.42 for predicting no change", "least_change_taken_as_resolved": "0.95 eV"}}}, "known_limit": "Our DFT code often warns that a k-mesh, which is shifted off Γ, lacks the crystal's symmetry. For 107 bulk crystals with that warning, the HSE06 gaps were within 0.1 eV of VASP's. Its effect on the slabs is untested.", "warnings": ["Nothing tests how far the two crystals would react in time, or whether this interface could be grown. Other faces, endings or oxygen contents can give very different values."], "caution": "Some of these results are doubtful; see the notes after them.", "substrate": {"formula": "Ge4As2Te7", "space_group": "R-3m", "lattice_lengths_A": [4.142, 4.142, 70.963], "face": "(0001)", "cells_in_the_ending": 1, "outer_planes_before_relaxing": "Te, As at 1.5 Å", "on_the_relaxed_bare_face": "each element's outermost atom lies at a depth of 0.0 Å for Te, 1.5 Å for As and 5.0 Å for Ge", "hse06_gap_eV": 0.12, "r2scan_rvv10_gap_without_spin_orbit_coupling_eV": 0.11, "spin_orbit_coupling_included": true, "bare_ionisation_energy_eV": 4.47, "bare_electron_affinity_eV": 4.35}, "film": {"formula": "SnS2", "space_group": "P-3m1", "lattice_lengths_A": [3.664, 3.664, 5.928], "face": "(0001)", "cells_in_the_ending": 1, "outer_planes_before_relaxing": "S, Sn at 1.5 Å, S at 2.9 Å", "on_the_relaxed_bare_face": "each element's outermost atom lies at a depth of 0.0 Å for S and 1.5 Å for Sn", "note": "The lattice lengths are the unstrained crystal's, and the bare levels the strained film's.", "hse06_gap_eV": 2.27, "r2scan_rvv10_gap_without_spin_orbit_coupling_eV": 1.69, "spin_orbit_coupling_included": true, "bare_ionisation_energy_eV": 7.23, "bare_electron_affinity_eV": 4.96}, "fit": "4 cells of SnS₂(0001) on 3 of Ge₄As₂Te₇(0001), with [2-1-10] along [10-10], in 44.6 Å² and 87 atoms; the film is strained by −2.1% and −2.1% in the plane and +2.2% along its normal", "values": {"valence_offset_eV": -2.22, "conduction_offset_eV": -0.07, "work_of_separation_J_per_m2": 0.24, "shortest_distance_across_A": 3.57, "interface_dipole_eV": 0.54, "alignment": "between types I and II, as the two conduction edges are nearly level"}, "standard_errors": {"valence_offset_eV": 0.2, "conduction_offset_eV": 0.2, "interface_dipole_eV": 0.2}, "definitions": {"valence_offset_eV": "The film's valence edge less the substrate's.", "conduction_offset_eV": "The film's conduction edge less the substrate's.", "work_of_separation_J_per_m2": "The energy to part the interface into two relaxed slabs, with the film still strained.", "shortest_distance_across_A": "The shortest distance between an atom of the substrate and one of the film.", "interface_dipole_eV": "How far joining raises the film's levels against the substrate's, from where a common vacuum level puts them.", "standard_errors": "Rough allowances for tied endings, a field in a slab, charge in r²SCAN's bands or a semimetal's gap on the k-mesh. They aren't statistical, and leave out the method's own error."}, "search": ["the learned potential PET-MAD, with D3's dispersion, relaxed 32 placings, and has a work of separation of 0.32 J/m² for this one", "Ge₄As₂Te₇ ends, before relaxing and in one cell of its face, in Te, As at 1.5 Å", "SnS₂ ends, before relaxing and in one cell of its face, in S, Sn at 1.5 Å, S at 2.9 Å"], "other_endings": [], "bonding": "shortest distance across 3.57 Å (S–Te, the film's atom first); contacts within 1.17 times their covalent radii and 0.7 Å of both atoms' shortest: none", "structure": {"cell_A": [[0.0, 7.175, 0.0], [-6.213, -3.587, 0.0], [0.0, 0.0, 60.48]], "symbols": "Te As Te Ge Te Ge Te Ge Te Ge Te As Te Te As Te Ge Te Ge Te Ge Te Ge Te As Te Te As Te Ge Te Ge Te Ge Te Ge Te As Te S Sn S S Sn S S Sn S S Sn S S Sn S S Sn S S Sn S S Sn S S Sn S S Sn S S Sn S S Sn S S Sn S S Sn S S Sn S S Sn S", "substrate_atoms": 39, "positions_from_the_learned_potential_A": [[-6.21, -3.59, 7.73], [-4.14, 2.39, 9.27], [-2.07, 1.2, 11.11], [-4.14, 0.0, 12.77], [-4.14, 2.39, 14.57], [-2.07, 1.2, 16.28], [-4.14, 0.0, 18.04], [-4.14, 2.39, 19.8], [-2.07, 1.2, 21.51], [-2.07, 3.59, 23.31], [-4.14, 2.37, 24.96], [-2.08, 1.2, 26.84], [-6.18, -3.56, 28.36], [-2.07, 3.59, 7.73], [-6.21, -1.2, 9.27], [-4.14, 4.78, 11.11], [-6.21, -3.59, 12.77], [-6.21, -1.2, 14.57], [-4.14, -2.39, 16.28], [0.0, 0.0, 18.04], [-6.21, -1.2, 19.8], [-4.14, 4.78, 21.51], [-4.14, -0.0, 23.31], [-0.02, 2.4, 24.96], [-4.15, -2.39, 26.83], [-2.12, 3.62, 28.35], [-4.14, 0.0, 7.73], [-2.07, 5.98, 9.27], [-6.21, 1.2, 11.11], [-2.07, 3.59, 12.77], [-2.07, -1.2, 14.57], [0.0, 4.78, 16.28], [-2.07, 3.59, 18.04], [-2.07, 5.98, 19.8], [-0.0, 4.78, 21.51], [-0.0, 7.17, 23.31], [-2.06, -1.18, 24.96], [-0.0, 4.79, 26.83], [-4.15, -0.03, 28.36], [-0.11, 1.29, 52.75], [-2.18, 1.29, 51.26], [-1.15, 3.09, 49.76], [-0.11, 1.29, 46.72], [-2.18, 1.29, 45.23], [-1.15, 3.09, 43.74], [-0.11, 1.29, 40.66], [-2.18, 1.29, 39.17], [-1.15, 3.09, 37.68], [-0.09, 1.29, 34.67], [-2.17, 1.3, 33.21], [-1.11, 3.07, 31.69], [-0.11, 4.88, 52.75], [-2.18, 4.88, 51.26], [-1.15, -0.5, 49.76], [-0.11, 4.88, 46.72], [-2.18, 4.88, 45.23], [-1.15, -0.5, 43.74], [-0.11, 4.88, 40.66], [-2.18, 4.88, 39.17], [-1.15, -0.5, 37.68], [-0.1, 4.88, 34.66], [-2.17, 4.88, 33.19], [-1.16, -0.51, 31.69], [-3.22, -0.5, 52.75], [-5.29, -0.5, 51.26], [-4.25, 1.29, 49.76], [-3.22, -0.5, 46.72], [-5.29, -0.5, 45.23], [-4.25, 1.29, 43.74], [-3.22, -0.5, 40.66], [-5.29, -0.5, 39.17], [-4.25, 1.29, 37.68], [-3.21, -0.5, 34.67], [-5.26, -0.49, 33.19], [-4.24, 1.32, 31.68], [-3.22, 3.09, 52.75], [-5.29, 3.09, 51.26], [-4.25, -2.29, 49.76], [-3.22, 3.09, 46.72], [-5.29, 3.09, 45.23], [-4.25, -2.29, 43.74], [-3.22, 3.09, 40.66], [-5.29, 3.09, 39.17], [-4.25, -2.29, 37.68], [-3.21, 3.09, 34.67], [-5.28, 3.1, 33.18], [-4.24, -2.29, 31.67]], "relaxed_positions_A": [[-6.21, -3.59, 7.73], [-4.14, 2.39, 9.27], [-2.07, 1.2, 11.11], [-4.14, 0.0, 12.77], [-4.14, 2.39, 14.57], [-2.07, 1.2, 16.28], [-4.14, 0.0, 18.04], [-4.14, 2.39, 19.8], [-2.07, 1.2, 21.51], [-2.07, 3.59, 23.31], [-4.14, 2.37, 24.98], [-2.08, 1.2, 26.83], [-6.18, -3.57, 28.34], [-2.07, 3.59, 7.73], [-6.21, -1.2, 9.27], [-4.14, 4.78, 11.11], [-6.21, -3.59, 12.77], [-6.21, -1.2, 14.57], [-4.14, -2.39, 16.28], [0.0, 0.0, 18.04], [-6.21, -1.2, 19.8], [-4.14, 4.78, 21.51], [-4.14, 0.0, 23.31], [-0.02, 2.4, 24.97], [-4.15, -2.39, 26.84], [-2.11, 3.61, 28.33], [-4.14, 0.0, 7.73], [-2.07, 5.98, 9.27], [-6.21, 1.2, 11.11], [-2.07, 3.59, 12.77], [-2.07, -1.2, 14.57], [0.0, 4.78, 16.28], [-2.07, 3.59, 18.04], [-2.07, 5.98, 19.8], [0.0, 4.78, 21.51], [0.0, 7.17, 23.31], [-2.06, -1.18, 24.98], [-0.0, 4.79, 26.82], [-4.14, -0.04, 28.34], [-0.1, 1.3, 52.84], [-2.17, 1.3, 51.35], [-1.13, 3.1, 49.86], [-0.1, 1.3, 46.82], [-2.17, 1.3, 45.33], [-1.14, 3.1, 43.84], [-0.1, 1.3, 40.76], [-2.17, 1.3, 39.27], [-1.14, 3.1, 37.77], [-0.09, 1.29, 34.7], [-2.17, 1.29, 33.22], [-1.11, 3.07, 31.72], [-0.1, 4.89, 52.84], [-2.17, 4.89, 51.35], [-1.13, -0.49, 49.86], [-0.1, 4.89, 46.82], [-2.17, 4.89, 45.33], [-1.14, -0.49, 43.84], [-0.1, 4.89, 40.76], [-2.17, 4.89, 39.27], [-1.14, -0.49, 37.77], [-0.1, 4.88, 34.69], [-2.17, 4.88, 33.21], [-1.16, -0.51, 31.72], [-3.21, -0.49, 52.84], [-5.28, -0.49, 51.35], [-4.24, 1.3, 49.86], [-3.21, -0.49, 46.82], [-5.28, -0.49, 45.33], [-4.24, 1.3, 43.84], [-3.21, -0.49, 40.76], [-5.28, -0.49, 39.27], [-4.24, 1.3, 37.77], [-3.21, -0.5, 34.7], [-5.27, -0.5, 33.21], [-4.24, 1.32, 31.72], [-3.21, 3.09, 52.84], [-5.28, 3.1, 51.35], [-4.24, -2.29, 49.86], [-3.21, 3.09, 46.82], [-5.28, 3.1, 45.33], [-4.24, -2.29, 43.84], [-3.21, 3.09, 40.76], [-5.28, 3.1, 39.27], [-4.24, -2.29, 37.77], [-3.21, 3.09, 34.7], [-5.28, 3.09, 33.2], [-4.24, -2.29, 31.7]], "largest_force_eV_per_A": 0.02}, "notes_on_the_results": {"warnings": ["Spin–orbit coupling may close or invert Ge₄As₂Te₇'s gap, so its edges may be out by a few tenths of an eV.", "In r²SCAN's narrower gaps the two crystals' bands overlap, so charge that passes between them may make the offsets too small.", "The comparison with measurements had no search of the whole zone, and took every spin–orbit shift from r²SCAN, so it doesn't test how the edges of Ge₄As₂Te₇ are found here."]}, "run_times": ["structure search with the learned potential PET-MAD and D3 (87 atoms): 147 s on 16 vCPUs (AMD EPYC).", "r²SCAN+rVV10 potentials and edges of a bulk crystal in our DFT code, 2 runs (3 to 13 atoms): 4 to 8 s each on 16 vCPUs (AMD EPYC).", "HSE06 band edges of a bulk crystal in our DFT code, 2 runs (3 to 13 atoms): 7 to 43 s each on 16 vCPUs (AMD EPYC, Intel Xeon).", "r²SCAN+rVV10 relaxation of a slab in our DFT code, 3 runs (39 to 87 atoms): 58 to 254 s each on 16 vCPUs (AMD EPYC).", "r²SCAN+rVV10 single point of a slab in our DFT code, 3 runs (39 to 87 atoms): 34 to 108 s each on 16 vCPUs (AMD EPYC, Intel Xeon).", "HSE06 band edges of Ge₄As₂Te₇, at listed points and over the zone, in our DFT code (13 atoms): 103 s on 16 vCPUs (AMD EPYC).", "HSE06 band edges of Ge₄As₂Te₇ over the zone, without and with spin–orbit coupling, each started from r²SCAN, in our DFT code (13 atoms): 436 s on 16 vCPUs (Intel Xeon).", "HSE06 band edges of SnS₂, at listed points and over the zone, in our DFT code (3 atoms): 11 s on 16 vCPUs (AMD EPYC)."]}